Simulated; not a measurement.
{"formula": "Hf5S8", "space_group": "C2/m", "property": "Bader charges", "method": {"name": "r²SCAN, with Bader's analysis of the density", "program": "our DFT code", "known_error": "In our tests on over 100 crystals, our DFT code's and VASP's mean charges of an element differed by 0.01 e in the median, and by about 0.3 e at most, in perchlorates, where our DFT code's match a calculation with all the electrons."}, "notes": ["Sites are numbered by element in the order of the structure's list, and are given only where an element's atoms differ by 0.05 e or more.", "A Bader charge is not an oxidation state: in a salt it's usually smaller, and in an alloy it also counts how the atoms share the space.", "Our own script averages the atoms' charges, and gives any maximum of the density on a bond between two like atoms of a non-metal or metalloid to those atoms.", "Electrons between the atoms, as in an electride, count as an atom's unless the density has a maximum there.", "The values leave out spin–orbit coupling."], "structure": {"cell": {"a": 12.107, "b": 7.203, "c": 8.622, "beta": 133.84}, "sites": [["Hf", "2a", 0, 0, 0], ["Hf", "4h", 0, 0.2611, 0.5], ["Hf", "4i", 0.2586, 0, 0.0077], ["S", "4i", 0.0353, 0, 0.3305], ["S", "4i", 0.4574, 0, 0.6657], ["S", "8j", 0.2084, 0.2478, 0.1707]], "relaxed_in": "r²SCAN", "starting_structure": "a guess, made by putting other elements into another crystal's structure, and relaxing or resizing it with learned potentials"}, "values": {"mean_charges_e": {"Hf": 2.0, "S": -1.25}, "charges_of_unlike_sites_e": {"Hf1": 1.96, "Hf2": 2.07, "Hf3": 1.96, "S1": -1.28, "S2": -1.18, "S3": -1.27}, "mean_basin_volumes_Å3": {"Hf": 12.8, "S": 25.9}}, "ground_state": {"method": "r²SCAN", "program": "our DFT code", "energy_above_hull_meV_per_atom": 29, "magnetic_order": "none"}, "notes_on_the_results": {"notes": ["The remaining notes are on the crystal's structure and ground state.", "The crystal lies 29 meV per atom above another structure of this formula, one built by analogy with a form of InHf₄S₈, in space group R-3m."]}, "run_times": {"this_property": ["Our DFT code, r²SCAN single point with Bader charges (13 atoms, 7×7×7 k-mesh): 18 s on 16 vCPUs (AMD EPYC)."]}}